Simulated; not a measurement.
{"reaction": "Rh(acac)(cod) + NH3 → RhH(acac)(NH2)(cod)", "what": "Oxidative addition in the gas: the metal inserts into the N–H bond of NH3.", "abbreviations": {"acac": "acetylacetonate, C5H7O2", "cod": "1,5-cyclooctadiene, C8H12"}, "about": "One reaction of two uncharged molecules in the gas. The first is a precursor for atomic layer or chemical vapour deposition, a fragment of one or the product of its earlier exchanges, and the other a co-reactant, etchant, by-product or radical that it may meet. Such reactions run where doses overlap, and are only analogues of those on a surface. The reaction was listed by rule, so the same pair may react faster in another way, and its molecules may never have been made. Each is taken as a monomer, though some, such as BH3 and many of Al's, dimerise. Formulas show which atoms are joined, and no multiple bonds.", "method": {"program": "PySCF 2.15.1, in Gaussian basis sets with density fitting. Elements beyond Kr have scalar-relativistic core potentials, and lighter ones no relativity.", "search": "The learned potential OrbMol-v2 searched each molecule's shapes, conformers and spins. It sought the path from random guesses with the bonds half made, and by drawing the free molecules together, and followed each saddle down on both sides. Isomers of one complex are taken to interconvert freely.", "structures": "The lowest few forms of each molecule and the lowest path's saddles were relaxed in ωB97X-D3(BJ), in def2-TZVP with def2-SVP on C and H. So were that path's intermediates, and the reactants' complex and the deepest one where the potential binds them by over 34 kJ/mol, in one whole spin. That functional also gave the harmonic vibrations (by finite differences), the dipoles, the Mayer bond orders and the Hirshfeld charges, whose free atoms are spherical, spin-restricted Hartree–Fock ones.", "energies": "Single points on those structures in def2-TZVPD, with no counterpoise correction. ωB97M-V is the main method, and each molecule has the spin that is lowest in it. Open shells are unrestricted, and so is a singlet saddle, pair's complex or molecule with a partly filled d shell, where ωB97X-D3(BJ) finds that lower. Those states were tested for stability only in that functional, from which the others start. The d⁰ molecules of Cr, Ru and Os were tested too, unless a doubt says otherwise, but are taken as open shells only where all four functionals prefer that by 8 kJ/mol or more, since exact exchange favours it. Other singlet molecules are restricted and untested. r²SCAN has no exact exchange, and usually puts barriers too low. Spin–orbit coupling is left out, but for the levels of free O, OH and halogen atoms, which are from separate first-order PBE0 runs in our DFT code.", "thermal_terms": "Ideal gases at 1 bar, of rigid rotors with unscaled harmonic vibrations, each in one conformer. The entropy of modes under about 100 cm⁻¹ is damped by Grimme's formula. All the methods share these terms.", "rates": "Transition-state theory from the free reactants over each saddle, with Eckart's tunnelling. That is in series with their meeting, as hard spheres 5 Å across, and with the products' parting, by detailed balance with such a meeting (or for a single product, with its falling apart at kT/h). They're forward rates, in the limit of high pressure, with any complex in a steady state. An error of 10 kJ/mol changes one eightfold at 300 °C. The shared entropies' error can be tenfold too, and isn't in the spread."}, "known_errors": ["Against measurements on small molecules, ωB97M-V missed three of our five marks. Its reaction enthalpies are off by 7 kJ/mol on average (8%) in 27 cases with no transition metal, which passed, and by 20 (24%) in 14 with one, which missed. Its 16 rates of abstraction are off threefold on average, which passed. Its 12 other rates are off twentyfold, and their changes between like cases by 106%, which missed. The worst are its only two of transition metals: Ti(NMe2)4 with NH3 is ten million times too slow, for no known reason, and Fe(CO)4 with H2, which changes spin, 20,000 times too fast. Its 20 activation energies are off by 7 kJ/mol (42%), which missed. In that order CCSD(T), which lacks that Ti case, is off by 6%, 16%, elevenfold, eightfold and 21%. Four more cases have no calculated rate. Nearly all the rates are of silanes and germanes, and none is of Mo, W, Ru, Rh or Ir, nor of an exchange between centres, a silylation, an addition to an oxo or a transfer of O.", "In 47 random cases with a rate, most of them small, a separate search from other random starts gave one over ten times higher in 1 (2%), by 300,000 times, and over ten times lower in 2.", "DFT refines only the potential's lowest saddle for a stage, unless that fails. "], "molecules": {"Rh(acac)(cod)": {"spin": "singlet", "charges_e": ["Rh +0.34"], "dipole_D": 0.47, "symmetry_number": 2}, "NH3": {"spin": "singlet", "reacting_bonds": ["N–H 1.01 Å, order 1.00"], "charges_e": ["N -0.33"], "dipole_D": 1.7, "symmetry_number": 3}, "RhH(acac)(NH2)(cod)": {"spin": "singlet", "reacting_bonds": ["Rh–N 2.01 Å, order 0.95", "Rh–H 1.52 Å, order 0.85"], "charges_e": ["Rh +0.46"], "dipole_D": 3.3, "symmetry_number": 1}}, "the_parted_bond_in_the_product": "N–H 2.39 Å, order 0.03", "reaction_enthalpy_at_298_K_kJ_mol": {"ωB97M-V": 116.8, "PW6B95-D3(BJ)": 128.5, "PBE0-D3(BJ)": 125.0, "r²SCAN-D4": 100.8, "range": "27.7 kJ/mol, 24% of their mean size", "signs": "agree"}, "of_which_zero_point_kJ_mol": 4.6, "reaction_entropy_at_298_K_J_mol_K": -146.3, "ωB97M-V_reaction_free_energy_at_1_bar_kJ_mol": {"100 °C": 171.6, "200 °C": 186.3, "300 °C": 200.9, "400 °C": 215.3}, "paths": [{"whole_spin": "singlet", "tries": 184, "path": "The lowest found. A lower one may exist.", "stages": [{"saddle_between": "the reactants' complex and the product, by descents on the potential, whose saddle is like this one", "imaginary_mode_cm-1": "1034i", "enthalpy_over_the_free_reactants_at_298_K_kJ_mol": {"ωB97M-V": 166.0, "PW6B95-D3(BJ)": 173.6, "PBE0-D3(BJ)": 163.5, "r²SCAN-D4": 138.6, "range": "35.0 kJ/mol, 22% of their mean size", "signs": "agree"}, "of_which_zero_point_kJ_mol": -2.2, "entropy_at_298_K_J_mol_K": -144.3, "parting": ["N–H 1.60 Å, order 0.38"], "forming": ["Rh–N 2.04 Å, order 0.64", "Rh–H 1.55 Å, order 0.60"], "charge_on_the_first_reactants_atoms_e": 0.14, "structure_Å": "Rh 0.00 0.00 0.00; C -1.74 1.44 -3.98; H -2.32 0.92 -4.75; H -0.81 1.81 -4.43; H -2.30 2.31 -3.62; C -1.38 0.55 -2.81; O -0.94 1.13 -1.79; C -1.56 -0.85 -2.96; H -2.00 -1.19 -3.90; C -1.24 -1.85 -2.04; C -1.55 -3.29 -2.38; H -2.23 -3.70 -1.62; H -2.01 -3.40 -3.38; H -0.62 -3.88 -2.35; O -0.69 -1.72 -0.89; C 1.01 1.15 1.52; H 2.08 0.95 1.41; C 0.44 2.00 0.57; H 1.09 2.37 -0.23; C -0.87 2.75 0.74; H -0.70 3.65 1.35; H -1.17 3.08 -0.26; C -2.00 1.89 1.34; H -2.01 1.97 2.44; H -2.96 2.29 1.00; C -1.90 0.42 0.94; H -2.64 0.07 0.21; C -1.22 -0.55 1.67; H -1.49 -1.59 1.48; C -0.47 -0.32 2.97; H 0.15 -1.21 3.16; H -1.18 -0.24 3.81; C 0.44 0.92 2.91; H 1.27 0.80 3.63; H -0.10 1.82 3.23; N 1.75 -0.31 -1.00; H 1.22 -0.87 0.41; H 1.82 -1.21 -1.45; H 2.65 -0.07 -0.60"}]}], "rates": {"°C": [100, 200, 300, 400], "log10_rate_constant_cm3_per_molecule_and_s": {"ωB97M-V": [-36.9, -31.9, -28.6, -26.3], "PW6B95-D3(BJ)": [-38.0, -32.8, -29.3, -26.9], "PBE0-D3(BJ)": [-36.5, -31.6, -28.4, -26.1], "r²SCAN-D4": [-33.1, -28.9, -26.1, -24.1], "range": [4.9, 3.9, 3.2, 2.8]}, "ωB97M-V_log10_chance_per_collision": [-27.6, -22.7, -19.5, -17.1], "ωB97M-V_limited_at_300_°C_by": "a saddle", "ωB97M-V_tunnelling_factor_at_the_highest_saddle": [2.1, 1.6, 1.3, 1.2]}, "doubts": ["A single product has to lose its energy in collisions, so at a reactor's low pressure the rate can be far lower, or the product may fall apart in another way.", "Some of these results are doubtful; see the notes after them."], "notes_on_the_results": {"doubts": ["In ωB97X-D3(BJ) RhH(acac)(NH2)(cod) has a singlet form at least 132 kJ/mol lower, in which a new H–N bond has formed and a ligand has left the Rh, so it may not last."]}, "run_times": ["search over shapes, conformers and spins, with the learned potential OrbMol-v2, 2 runs (35 to 39 atoms): 163 to 349 s each on 16 vCPUs (AMD EPYC).", "ωB97X-D3(BJ) relaxations and vibrations, and single points in four functionals, in PySCF (35 atoms): 6,096 s on 16 vCPUs (AMD EPYC).", "search over shapes, conformers and spins, with the learned potential OrbMol-v2 (4 atoms): 12 s on 4 vCPUs (AMD EPYC).", "ωB97X-D3(BJ) relaxations and vibrations, and single points in four functionals, in PySCF (4 atoms): 16 s on 4 vCPUs (AMD EPYC).", "ωB97X-D3(BJ) relaxations and vibrations, and single points in four functionals, in PySCF (39 atoms): 8,019 s on 32 vCPUs (AMD EPYC).", "search for a reaction's path, with the learned potential OrbMol-v2, 2 runs (39 atoms): 1,899 to 1,919 s each on 16 vCPUs (AMD EPYC).", "ωB97X-D3(BJ) saddle search and vibrations, and single points in four functionals, in PySCF (39 atoms): 4,850 s on 32 vCPUs (AMD EPYC)."]}